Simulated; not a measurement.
{"subject": "Segregation of Sn to the Σ19 (116)[1-10] symmetric tilt boundary of Mo (bcc)", "series": ["Guests at the Σ19 (116)[1-10] symmetric tilt boundary of Mo (bcc), in which the guest changes", "Sn at the grain boundaries of Mo (bcc), in which the boundary changes", "Sn at the Σ19 (116)[1-10] symmetric tilt boundary of bcc metals, in which the host changes"], "method": "Plane-wave PAW r²SCAN, at a cutoff of 450 eV, with no spin–orbit coupling, zero-point energy or entropy. The periodic cell has 108 sites and one guest for every 0.61 nm² of the boundary, 8.2 Å from its images. Its size is fixed, and its second boundary, whose atoms are held, is 14.1 Å away. The learned potential PET-MAD proposed forms at the boundary from 30 starts. r²SCAN relaxed 7 of those forms, mostly the likeliest to be lowest. The perfect crystal, in a cell of 128 sites, was searched likewise. The starts had the guest both on sites and in holes, and an atom that it replaces goes to the perfect crystal. A guest beside a vacancy wasn't tried, and a large one may lie lower there. Relaxations ran to 0.015 eV/Å, looser than the program's default, on 6 k-points with a Gaussian smearing of 0.25 eV. Each energy is a single point on 32 k-points, at a smearing of 0.15 eV, with a search for lower electronic states, extrapolated to no smearing. In those the program solves a few k-points and interpolates to the rest, which isn't its default, and the search's trials take a coarser mesh. The other cells' meshes are about as dense. The other methods are such single points on r²SCAN's lowest structures, scaled to their own volume of Mo: PBEsol (300 eV, lengths × 0.9932) and RPBE (300 eV, lengths × 1.008). Neighbours are an element's atoms up to 1.25 times as far as its nearest. A segregation energy is a form's energy less that of the guest's lowest form in the perfect crystal, so a negative one means that the boundary binds it. Whether the guest would dissolve or precipitate isn't tested.", "known_errors": "In our tests on 14 cases in metals, twice the area moved the lowest segregation energy by 0.04 eV on average (6% of the mean size, and at most 0.20 eV), and the change in the work of separation by 0.05 eV on average (5% of the mean size, and at most 0.39 eV). Harder searches on other potentials found a form over 0.05 eV lower, in the bulk or at the boundary, in none of 40 random cases, and on the faces in 1 of 40.", "lab_check": "This sort missed its lab check, of segregation energies in metals. Differences between guests' enthalpies in one metal were off by 0.43 eV, or 139% of their measured size. The median of three of our higher-energy boundaries stood for a polycrystal. Ours is the lowest site's energy at 0 K, while a measurement is made hot, and averages over many sites.", "clean_boundary": {"method": "r²SCAN", "crystal": "bcc", "sigma": 19, "disorientation_deg": 26.53, "energy_J_m2": 2.155, "excess_volume_A": 0.3, "work_of_separation_J_m2": 4.65, "roomiest_hole_radius_A": 2.23, "roomiest_hole_radius_in_the_bulk_A": 1.76, "repeat_in_coincidence_cells": 1, "found_by": "A search of 2,052 trials on interatomic potentials, ranked by the learned PET-MAD, varied the grains' slide, the boundary's number of atoms and its repeat, at the crystal's composition. r²SCAN relaxed the lowest candidates, and this is the lowest of those that ended soundly, or the simplest that ties with it. Another form lies within 3% of its energy."}, "in_the_perfect_crystal": [{"form": "in place of Mo", "r²SCAN": {"site_without_the_guest": {"neighbours": "14 Mo at a mean 2.91 Å", "Voronoi_volume_A3": 15.6}, "guest_to_neighbours_A": {"Mo": [2.8, 2.8, 2.8, 2.8, 2.8, 2.8, 2.8, 2.8, 3.14, 3.14, 3.14, 3.14, 3.14, 3.14]}, "guest_Voronoi_volume_A3": 16.5, "largest_move_of_the_host_A": 0.07, "guest_Bader_charge_e": -0.22}}], "at_the_boundary": [{"form": "in place of Mo, 1.0 Å from the plane (the roomiest site)", "such_places_per_nm2": 3.27, "r²SCAN": {"site_without_the_guest": {"neighbours": "11 Mo at a mean 2.99 Å", "Voronoi_volume_A3": 19.6}, "guest_off_that_site_A": 0.41, "guest_to_neighbours_A": {"Mo": [2.73, 2.89, 2.89, 3.04, 3.04, 3.08, 3.08, 3.19, 3.19, 3.28, 3.39, 3.39]}, "guest_Voronoi_volume_A3": 20.8, "largest_move_of_the_host_A": 0.14, "guest_Bader_charge_e": -0.11, "segregation_energy_eV": -1.16}}, {"form": "in place of Mo, 1.6 Å from the plane", "such_places_per_nm2": 3.27, "r²SCAN": {"site_without_the_guest": {"neighbours": "11 Mo at a mean 2.92 Å", "Voronoi_volume_A3": 18.3}, "guest_off_that_site_A": 0.31, "guest_to_neighbours_A": {"Mo": [2.74, 2.82, 2.88, 2.98, 2.98, 3.02, 3.02, 3.06, 3.23, 3.23, 3.29, 3.29]}, "guest_Voronoi_volume_A3": 20.1, "largest_move_of_the_host_A": 0.26, "guest_Bader_charge_e": -0.18, "segregation_energy_eV": -1.15}}, {"form": "in place of Mo, 2.6 Å from the plane", "such_places_per_nm2": 3.27, "r²SCAN": {"site_without_the_guest": {"neighbours": "13 Mo at a mean 2.90 Å", "Voronoi_volume_A3": 16.3}, "guest_to_neighbours_A": {"Mo": [2.74, 2.81, 2.9, 2.96, 2.96, 3.01, 3.01, 3.01, 3.19, 3.19, 3.32, 3.32]}, "guest_Voronoi_volume_A3": 19.9, "largest_move_of_the_host_A": 1.05, "guest_Bader_charge_e": -0.2, "segregation_energy_eV": -1.1}}, {"form": "in place of Mo, 0.5 Å from the plane", "such_places_per_nm2": 3.27, "r²SCAN": {"site_without_the_guest": {"neighbours": "14 Mo at a mean 2.96 Å", "Voronoi_volume_A3": 16.9}, "guest_to_neighbours_A": {"Mo": [2.83, 2.84, 2.85, 2.86, 2.89, 2.89, 2.98, 3.03, 3.05, 3.05, 3.17, 3.17, 3.3, 3.36]}, "guest_Voronoi_volume_A3": 18.1, "largest_move_of_the_host_A": 0.13, "guest_Bader_charge_e": -0.26, "segregation_energy_eV": -0.72}}, {"form": "in place of Mo, 1.1 Å from the plane", "such_places_per_nm2": 3.27, "r²SCAN": {"site_without_the_guest": {"neighbours": "10 Mo at a mean 2.84 Å", "Voronoi_volume_A3": 16.5}, "guest_to_neighbours_A": {"Mo": [2.78, 2.82, 2.82, 2.86, 2.91, 2.91, 2.94, 2.99, 3.0, 3.12, 3.24, 3.24, 3.26, 3.39]}, "guest_Voronoi_volume_A3": 18.0, "largest_move_of_the_host_A": 0.21, "guest_Bader_charge_e": -0.27, "segregation_energy_eV": -0.56}}, {"form": "in place of Mo, 0.5 Å from the plane (the tightest site)", "such_places_per_nm2": 3.27, "r²SCAN": {"site_without_the_guest": {"neighbours": "11 Mo at a mean 2.75 Å", "Voronoi_volume_A3": 14.7}, "guest_to_neighbours_A": {"Mo": [2.68, 2.68, 2.7, 2.7, 2.71, 2.71, 2.74, 2.78, 2.86, 3.17, 3.17]}, "guest_Voronoi_volume_A3": 16.0, "largest_move_of_the_host_A": 0.23, "guest_Bader_charge_e": -0.41, "segregation_energy_eV": -0.38}}], "lowest_form": {"segregation_energy_eV": {"r²SCAN": -1.16, "PBEsol": -1.18, "RPBE": -1.16}, "agreement": "The methods agree on the sign. In r²SCAN, PBEsol and RPBE the boundary binds the guest. They span 0.02 eV, or 2% of the largest."}, "cohesion": {"method": "The cell is parted at the weakest cut that was found for the clean boundary (others may be as weak) by 13 Å of vacuum, with a dipole correction, and relaxed. The change in the work of separation is the guest's energy on the faces less that in its lowest form at the boundary (Rice and Wang's measure), so a positive one strengthens it and a negative one embrittles it. This is ideal brittle parting, with no plasticity, and it matters only as far as the guest gathers there. r²SCAN relaxed 4 of the potential's forms on the faces. Some places that would also draw an added Mo atom out of the perfect crystal aren't counted for an added guest.", "lab_check": "This sort passed its lab check, of the sign of a guest's effect on cohesion in metals. Most of those measurements are loose, and the size of the change is unchecked.", "with_the_guest_in_its_lowest_form_on_or_just_under_either_face": {"form": "in place of Mo, 0.4 Å beyond the outermost plane of a face", "r²SCAN": {"site_without_the_guest": {"neighbours": "5 Mo at a mean 2.65 Å"}, "guest_off_that_site_A": 0.43, "guest_to_neighbours_A": {"Mo": [2.86, 2.88, 2.88, 2.89, 3.07, 3.07, 3.31]}, "largest_move_of_the_host_A": 0.13, "guest_Bader_charge_e": -0.31, "change_in_work_function_eV": 0.16, "segregation_energy_eV": -2.86}, "change_in_work_of_separation_eV_per_guest": {"r²SCAN": -1.71, "PBEsol": -1.61, "RPBE": -1.59}, "at_this_coverage": {"r²SCAN": {"J_m2": -0.45, "percent_of_the_clean_work": -9.6}}, "agreement": "The methods agree on the sign. In r²SCAN, PBEsol and RPBE it lowers the work of separation of the boundary. They span 0.12 eV, or 7% of the largest."}, "with_the_guest_left_where_that_cut_finds_it": {"form": "in place of Mo, 0.5 Å beneath the outermost plane of a face, though open to the vacuum", "r²SCAN": {"site_without_the_guest": {"neighbours": "8 Mo at a mean 2.81 Å"}, "guest_off_that_site_A": 0.46, "guest_to_neighbours_A": {"Mo": [2.89, 2.91, 2.97, 2.97, 2.99, 3.18, 3.18, 3.28, 3.28, 3.45]}, "largest_move_of_the_host_A": 0.41, "guest_Bader_charge_e": -0.32, "change_in_work_function_eV": 0.22, "segregation_energy_eV": -2.32}, "change_in_work_of_separation_eV_per_guest": {"r²SCAN": -1.17, "PBEsol": -1.08, "RPBE": -1.05}, "at_this_coverage": {"r²SCAN": {"J_m2": -0.31, "percent_of_the_clean_work": -6.6}}, "agreement": "The methods agree on the sign. In r²SCAN, PBEsol and RPBE it lowers the work of this parting, which isn't the easiest. They span 0.12 eV, or 10% of the largest."}}, "structure": {"about": "The lowest form at the boundary, relaxed in r²SCAN, in Å, from the guest outwards. The boundary is normal to z.", "cell": [[4.456, 6.867, 0.0], [-4.456, 6.867, 0.0], [0.0, 0.0, 28.196]], "atoms": "Sn 0.00 0.00 0.00; Mo 0.00 -2.73 -0.12; Mo 0.00 2.29 -1.76; Mo 0.00 2.41 1.60; Mo 2.21 2.09 -0.10; Mo -2.20 2.09 -0.10; Mo 2.25 0.29 2.08; Mo -2.26 0.29 2.08; Mo -2.25 0.17 -2.25; Mo 2.26 0.17 -2.25; Mo 0.00 -1.86 2.69; Mo 2.23 -2.21 1.26; Mo -2.23 -2.21 1.26; Mo 0.00 -2.00 -2.91; Mo 2.22 -2.36 -1.52; Mo -2.22 -2.36 -1.52; Mo 0.00 0.64 3.63; Mo 0.00 0.51 -3.79; Mo 0.00 4.30 -0.14; Mo 2.22 2.80 3.13; Mo -2.23 2.80 3.13; Mo 0.00 -4.50 1.59; Mo -2.23 2.64 -3.31; Mo 2.23 2.64 -3.31; Mo 0.00 -4.67 -1.69; Mo 2.23 -1.52 4.20; Mo -2.23 -1.52 4.20; Mo 2.22 -1.64 -4.40; Mo -2.23 -1.64 -4.40; Mo 0.00 3.17 4.67; Mo 0.00 4.99 2.70; Mo 0.00 4.88 -2.90; Mo 2.23 0.99 5.17; Mo -2.23 0.99 5.17; Mo 0.00 3.03 -4.85; Mo 0.00 -1.17 5.70; Mo 2.23 0.87 -5.36; Mo -2.23 0.87 -5.36; Mo 0.00 -3.70 4.66; Mo 0.00 -1.30 -5.90; Mo 0.00 -3.84 -4.83; Mo 0.00 1.35 6.69; Mo 0.00 6.82 0.41; Mo 0.00 1.22 -6.87; Mo 0.00 -6.24 3.62; Mo 2.23 -3.34 6.21; Mo -2.23 -3.34 6.20; Mo 0.00 -6.37 -3.79; Mo 2.23 3.40 -6.38; Mo -2.23 3.40 -6.38; Mo 2.22 -0.80 7.25; Mo -2.23 -0.80 7.25; Mo 2.23 -0.93 -7.42; Mo -2.23 -0.93 -7.42; Mo 0.00 5.70 5.69; Mo 0.00 5.57 -5.89; Mo 0.00 -2.98 7.73; Mo 0.00 -3.10 -7.92; Mo 0.00 3.89 7.73; Mo 0.00 -5.52 6.69; Mo 2.23 1.72 8.23; Mo -2.23 1.72 8.23; Mo 0.00 3.76 -7.92; Mo 0.00 -0.45 8.76; Mo 2.23 1.59 -8.42; Mo -2.23 1.59 -8.42; Mo 0.00 -5.65 -6.88; Mo 0.00 -0.56 -8.97; Mo 2.23 -2.61 9.28; Mo -2.23 -2.61 9.28; Mo 0.00 2.05 9.71; Mo 2.23 -2.73 -9.45; Mo -2.23 -2.73 -9.45; Mo 0.00 1.95 -9.92; Mo 2.23 -0.09 10.33; Mo -2.23 -0.09 10.33; Mo 2.23 -0.21 -10.50; Mo -2.23 -0.21 -10.50; Mo 0.00 -4.82 9.71; Mo 0.00 6.42 8.76; Mo 0.00 6.30 -8.96; Mo 0.00 -2.23 10.80; Mo 0.00 -4.92 -9.92; Mo 0.00 -2.36 -10.99; Mo 2.23 2.40 11.21; Mo -2.23 2.40 11.21; Mo 0.00 4.64 10.81; Mo 2.23 2.29 -11.41; Mo -2.23 2.29 -11.41; Mo 0.00 0.24 11.87; Mo 0.00 4.51 -10.99; Mo 0.00 0.15 -12.09; Mo 2.23 -1.81 12.41; Mo -2.23 -1.81 12.41; Mo 2.23 -1.95 -12.52; Mo -2.23 -1.95 -12.52; Mo 0.00 2.76 12.59; Mo 0.00 2.66 -12.85; Mo 0.00 -4.11 12.59; Mo 0.00 -4.21 -12.85; Mo 0.00 -6.63 11.87; Mo 0.00 -6.72 -12.09; Mo 2.23 0.46 -13.69; Mo -2.23 0.46 -13.69; Mo 0.00 -1.67 13.98; Mo 2.23 3.02 13.97; Mo -2.23 3.02 13.97; Mo 0.00 5.19 13.98"}, "run_times": ["relaxations with the learned potential PET-MAD, which propose the guest's sites, 3 runs (108 to 128 atoms): 82 to 96 s each on 16 vCPUs (AMD EPYC, Intel Xeon).", "r²SCAN relaxation, 21 runs (108 to 129 atoms): 177 to 3,454 s each on 8 vCPUs (AMD EPYC, Intel Xeon).", "r²SCAN single point, with a search for lower electronic states, in the DFT code, 2 runs (108 to 128 atoms): 340 to 644 s each on 16 vCPUs (AMD EPYC).", "r²SCAN single point, with a search for lower electronic states, in the DFT code, 10 runs (108 to 128 atoms): 33 to 59 s each on one H100.", "PBEsol stresses of the perfect crystal, for its lattice, in the DFT code (1 atoms): 5 s on 16 vCPUs (AMD EPYC).", "PBEsol single point, with a search for lower electronic states, in the DFT code (128 atoms): 29 s on one H200.", "PBEsol single point, with a search for lower electronic states, in the DFT code (128 atoms): 144 s on 16 vCPUs (AMD EPYC).", "RPBE stresses of the perfect crystal, for its lattice, in the DFT code (1 atoms): 4 s on 16 vCPUs (AMD EPYC).", "RPBE single point, with a search for lower electronic states, in the DFT code (128 atoms): 15 s on one H200.", "RPBE single point, with a search for lower electronic states, in the DFT code (128 atoms): 100 s on 16 vCPUs (AMD EPYC).", "PBEsol single point, with a search for lower electronic states, in the DFT code, 5 runs (108 atoms): 361 to 752 s each on 8 vCPUs (AMD EPYC, Intel Xeon).", "RPBE single point, with a search for lower electronic states, in the DFT code, 5 runs (108 atoms): 421 to 930 s each on 8 vCPUs (AMD EPYC, Intel Xeon).", "r²SCAN single point, with a search for lower electronic states, in the DFT code (108 atoms): 53 s on one H200."]}